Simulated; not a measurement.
{"subject": "Diffusion of Ti in place of Al, with one Al vacancy, along the Σ3 (111)[1-10] symmetric tilt boundary of RhAl (CsCl type)", "series": ["Vacancies, alone or with a guest, diffusing along the Σ3 (111)[1-10] symmetric tilt boundary of RhAl (CsCl type), in which the moving element changes", "Diffusion of Ti in place of Al, with one Al vacancy, along grain boundaries of RhAl (CsCl type), in which the boundary changes"], "method": "Plane-wave PAW r²SCAN, at a cutoff of 450 eV, with no spin–orbit coupling, zero-point energy, tunnelling or entropy. The periodic cell has 112 sites and one defect, 8.4 Å from its images. Its size is fixed, as are the atoms at its second boundary, 12.4 Å away. The perfect crystal's cell has 128 sites, and meshes that are about as dense. A learned potential proposed the defect's forms and the hops between them, some of several atoms at once, within about 4.5 Å of the boundary. An optimiser of ours then relaxed on r²SCAN's forces the forms that might be lowest, and the forms and saddles of the lowest routes, aiming at 0.03 eV/Å, on 6 k-points and with a Gaussian smearing of 0.25 eV. Those runs had no spin. It passed by those of the host's hops that the potential, corrected by the case's DFT results, put about 0.3 eV or more under their route's top. Hops in which atoms pass from site to site in a ring round the cell, or that take an antisite about half its width from the rest of the defect, were left out. Each relaxed hop was traced from end to end, in steps that move no atom by more than about 1 Å, so a short one may have no points but its ends and its top. No frequencies were calculated. Each energy is a single point on 39 k-points, with a search for lower electronic states, extrapolated from a smearing of 0.15 eV. There the program solves a few k-points and interpolates to the rest, and the search's trials take a coarser mesh. The other methods are such single points on r²SCAN's deciding structures, on 39 k-points, scaled to their own volume of RhAl: PBEsol (360 eV, lengths × 0.9977) and RPBE (360 eV, lengths × 1.0142). Lengths, charges and moments are r²SCAN's. A route is a chain of hops that carries Ti on without end, at least partly along the named direction, and its migration barrier is its highest point over that defect's lowest form. A guest and its vacancy or extra atom travel together, within about half the cell's width, so routes on which they part are left out. Of the host's atoms only Al was sent from site to site, so forms and routes with antisites weren't sought, though any that turned up count. They could raise or lower the barrier. Each migration barrier counts from the lowest state in its own cell, so where the boundary binds the mover it can have a higher one than the crystal and still carry more.", "known_errors": "In random cases without a gap, a second search, twice as hard and on another potential, changed the easiest direction's value by 0.03 eV on average (2% of the mean value), and by over 0.1 eV in 4 of 32, and the other direction's by 0.02 eV on average (1% of the mean value), and by over 0.1 eV in 3 of 32. In tests, mostly of metals' grain boundaries, a new search in a cell of about twice the area changed the easiest direction's value by 0.15 eV on average (8% of the mean value), and by over 0.1 eV in 7 of 12, and the other direction's by 0.13 eV on average (6% of the mean value), and by over 0.1 eV in 3 of 11. One ordered boundary or interface at 0 K isn't a real one, which is more disordered and has many routes. ", "lab_check": "Too few measurements could be compared to pass or fail our migration barriers in conducting compounds. The mean error of r²SCAN was 1.56 eV for 3 loosely measured activation energies of guests in films of TiN (205% of their size, with all of ours too high). Such measurements disagree widely, and a film may have open gaps between its grains.", "clean_boundary": {"method": "r²SCAN", "crystal": "CsCl type", "sigma": 3, "disorientation_deg": 60.0, "energy_J_m2": 1.667, "excess_volume_A": 0.4, "work_of_separation_J_m2": 3.26, "roomiest_hole_radius_A": 2.08, "roomiest_hole_radius_in_the_bulk_A": 1.67, "repeat_in_coincidence_cells": 1, "found_by": "A search of 989 trials on interatomic potentials, ranked by the learned PET-MAD, varied the grains' slide, the boundary's number of atoms and its repeat, at the crystal's composition. r²SCAN relaxed the lowest candidates, and this is the lowest of those that ended soundly, or the simplest that ties with it."}, "in_the_perfect_crystal": [{"defect": "Ti in place of Al, with one Al vacancy", "searched": {"PET-MAD": {"starts": 20, "forms": 5, "paths": 4}, "r²SCAN": {"forms": 5, "paths": 1}}, "forms": [{"form": "A", "Ti": {"neighbours_A": {"Rh": [2.56, 2.58, 2.59, 2.59, 2.6, 2.6, 2.6, 2.63], "Al": [2.97, 2.97, 2.97, 3.01, 3.01, 3.01]}, "next_atom_beyond_those_A": 4.19, "Voronoi_volume_A3": 13.4, "from_the_nearest_Al_site_A": 0.04, "Bader_charge_e": 1.55}, "emptiest_Al_site_before_it_was_emptied": {"neighbours_A": {"Rh": [2.58, 2.58, 2.58, 2.58, 2.58, 2.58, 2.58, 2.58], "Al": [2.98, 2.98, 2.98, 2.98, 2.98, 2.98]}, "next_atom_beyond_those_A": 4.21, "Voronoi_volume_A3": 13.2}, "nearest_atom_to_that_site_now_A": 2.56, "Ti_to_that_A": 5.12, "over_the_lowest_form_eV": {"r²SCAN": 0.0}}, {"form": "B", "Ti": {"neighbours_A": {"Rh": [2.56, 2.57, 2.59, 2.6, 2.6, 2.6, 2.61, 2.61], "Al": [2.97, 2.97, 2.97, 2.98, 3.01, 3.01]}, "next_atom_beyond_those_A": 4.19, "Voronoi_volume_A3": 13.4, "from_the_nearest_Al_site_A": 0.03, "Bader_charge_e": 1.54}, "emptiest_Al_site_before_it_was_emptied": {"neighbours_A": {"Rh": [2.58, 2.58, 2.58, 2.58, 2.58, 2.58, 2.58, 2.58], "Al": [2.98, 2.98, 2.98, 2.98, 2.98, 2.98]}, "next_atom_beyond_those_A": 4.21, "Voronoi_volume_A3": 13.2}, "nearest_atom_to_that_site_now_A": 2.58, "Ti_to_that_A": 4.18, "over_the_lowest_form_eV": {"r²SCAN": 0.04}}, {"form": "C", "Ti": {"neighbours_A": {"Rh": [2.59, 2.59, 2.59, 2.59, 2.59, 2.59, 2.59, 2.59], "Al": [2.99, 2.99, 2.99, 2.99, 3.0, 3.0]}, "next_atom_beyond_those_A": 4.21, "Voronoi_volume_A3": 13.4, "from_the_nearest_Al_site_A": 0.0, "Bader_charge_e": 1.54}, "emptiest_Al_site_before_it_was_emptied": {"neighbours_A": {"Rh": [2.58, 2.58, 2.58, 2.58, 2.58, 2.58, 2.58, 2.58], "Al": [2.98, 2.98, 2.98, 2.98, 2.98, 2.98]}, "next_atom_beyond_those_A": 4.21, "Voronoi_volume_A3": 13.2}, "nearest_atom_to_that_site_now_A": 2.58, "Ti_to_that_A": 6.66, "over_the_lowest_form_eV": {"r²SCAN": 0.06}}, {"form": "D", "Ti": {"neighbours_A": {"Rh": [2.55, 2.55, 2.55, 2.55, 2.64, 2.64, 2.64, 2.64], "Al": [2.97, 2.98, 2.98, 2.98, 3.06]}, "next_atom_beyond_those_A": 4.12, "Voronoi_volume_A3": 13.7, "from_the_nearest_Al_site_A": 0.08, "Bader_charge_e": 1.53}, "emptiest_Al_site_before_it_was_emptied": {"neighbours_A": {"Rh": [2.58, 2.58, 2.58, 2.58, 2.58, 2.58, 2.58, 2.58], "Al": [2.98, 2.98, 2.98, 2.98, 2.98, 2.98]}, "next_atom_beyond_those_A": 4.21, "Voronoi_volume_A3": 13.2}, "nearest_atom_to_that_site_now_A": 2.58, "Ti_to_that_A": 2.9, "over_the_lowest_form_eV": {"r²SCAN": 0.09}}], "main_hops": [{"hop": 1, "between_forms": ["D", "D"], "atoms_that_move_A": [["Ti", 2.82]], "Ti_at_the_top": {"neighbours_A": {"Rh": [2.32, 2.32, 2.32, 2.33]}, "next_atom_beyond_those_A": 3.3, "Voronoi_volume_A3": 17.3, "Bader_charge_e": 1.49}, "top_over_its_two_ends_eV": {"r²SCAN": [2.81, 2.81]}, "top_over_the_lowest_form_eV": {"r²SCAN": 2.9}}], "lowest_route_in_any_direction": {"hops_in_a_repeat": 5, "repeat_A": 2.98, "highest_hop": 1, "migration_barrier_eV": {"r²SCAN": 2.9, "PBEsol": 2.84, "RPBE": 2.62}}}], "at_the_boundary": [{"defect": "Ti in place of Al, with one Al vacancy", "searched": {"PET-MAD": {"starts": 52, "forms": 29, "paths": 49}, "r²SCAN": {"forms": 6, "paths": 3}}, "forms": [{"form": "A", "Ti": {"height_A": 2.61, "neighbours_A": {"Rh": [2.6, 2.6, 2.6, 2.62, 2.65, 2.65, 2.65, 2.71], "Al": [2.84, 2.84, 2.84, 3.04, 3.04, 3.04]}, "next_atom_beyond_those_A": 4.21, "Voronoi_volume_A3": 13.7, "from_the_nearest_Al_site_A": 0.1}, "emptiest_Al_site_before_it_was_emptied": {"height_A": 1.22, "neighbours_A": {"Al": [2.45, 2.85, 2.85, 2.85], "Rh": [2.46, 2.53, 2.53, 2.53, 2.72, 2.72, 2.72]}, "next_atom_beyond_those_A": 3.99, "Voronoi_volume_A3": 13.6}, "nearest_atom_to_that_site_now_A": 1.55, "Ti_to_that_A": 5.05, "host_atoms_well_off_their_sites": 1, "over_the_lowest_form_eV": {"r²SCAN": 0.0}}, {"form": "B", "Ti": {"height_A": 0.38, "neighbours_A": {"Rh": [2.6, 2.6, 2.6, 2.78, 2.78, 2.78, 3.15, 3.24, 3.24, 3.24], "Al": [3.3, 3.3, 3.3]}, "next_atom_beyond_those_A": 3.85, "Voronoi_volume_A3": 17.6, "from_the_nearest_Al_site_A": 0.85}, "emptiest_Al_site_before_it_was_emptied": {"height_A": 1.22, "neighbours_A": {"Al": [2.45, 2.85, 2.85, 2.85], "Rh": [2.46, 2.53, 2.53, 2.53, 2.72, 2.72, 2.72]}, "next_atom_beyond_those_A": 3.99, "Voronoi_volume_A3": 13.6}, "nearest_atom_to_that_site_now_A": 1.6, "Ti_to_that_A": 1.6, "over_the_lowest_form_eV": {"r²SCAN": 0.08}}, {"form": "C", "Ti": {"height_A": 2.6, "neighbours_A": {"Rh": [2.51, 2.51, 2.56, 2.59, 2.62, 2.69, 2.69, 2.72], "Al": [2.87, 2.87, 3.0, 3.01, 3.11]}, "next_atom_beyond_those_A": 3.36, "Voronoi_volume_A3": 13.7, "from_the_nearest_Al_site_A": 0.13}, "emptiest_Al_site_before_it_was_emptied": {"height_A": 1.22, "neighbours_A": {"Al": [2.45, 2.85, 2.85, 2.85], "Rh": [2.46, 2.53, 2.53, 2.53, 2.72, 2.72, 2.72]}, "next_atom_beyond_those_A": 3.99, "Voronoi_volume_A3": 13.6}, "nearest_atom_to_that_site_now_A": 1.43, "Ti_to_that_A": 4.5, "host_atoms_well_off_their_sites": 1, "over_the_lowest_form_eV": {"r²SCAN": 0.18}}, {"form": "D", "Ti": {"height_A": 1.26, "neighbours_A": {"Rh": [2.43, 2.47, 2.47, 2.63, 2.64, 2.81, 2.82], "Al": [2.52, 2.91, 2.91]}, "next_atom_beyond_those_A": 3.96, "Voronoi_volume_A3": 14.3, "from_the_nearest_Al_site_A": 0.16}, "emptiest_Al_site_before_it_was_emptied": {"height_A": 2.71, "neighbours_A": {"Rh": [2.55, 2.55, 2.55, 2.62, 2.62, 2.62, 2.65, 2.71], "Al": [2.85, 2.85, 2.85, 3.01, 3.01, 3.01]}, "next_atom_beyond_those_A": 4.21, "Voronoi_volume_A3": 13.3}, "nearest_atom_to_that_site_now_A": 2.57, "Ti_to_that_A": 2.7, "over_the_lowest_form_eV": {"r²SCAN": 1.74}}], "main_hops": [{"hop": 1, "between_forms": ["D", "one that isn't listed"], "atoms_that_move_A": [["Al", 2.69], ["Al", 1.02]], "Al_at_the_top": {"height_A": 1.64, "neighbours_A": {"Rh": [2.31, 2.32, 2.35, 2.37]}, "next_atom_beyond_those_A": 2.78, "Voronoi_volume_A3": 16.7}, "top_over_the_lowest_form_eV": {"r²SCAN": 2.5}}, {"hop": 2, "between_forms": ["one that isn't listed", "one that isn't listed"], "atoms_that_move_A": [["Al", 2.71], ["Al", 1.03]], "Al_at_the_top": {"height_A": 1.68, "neighbours_A": {"Rh": [2.3, 2.3, 2.34, 2.37]}, "next_atom_beyond_those_A": 2.82, "Voronoi_volume_A3": 16.6}, "top_over_the_lowest_form_eV": {"r²SCAN": 2.52}}, {"hop": 3, "between_forms": ["D", "C"], "atoms_that_move_A": [["Ti", 2.58], ["Al", 1.46]], "Ti_at_the_top": {"height_A": 1.63, "neighbours_A": {"Rh": [2.34, 2.34, 2.35, 2.43]}, "next_atom_beyond_those_A": 2.83, "Voronoi_volume_A3": 17.0}, "top_over_its_two_ends_eV": {"r²SCAN": [0.88, 2.44]}, "top_over_the_lowest_form_eV": {"r²SCAN": 2.62}}], "lowest_route_along_[1-10]": {"hops_in_a_repeat": 8, "repeat_A": {"[1-10]": 2.1, "[11-2]": 3.65}, "highest_hop": 3, "migration_barrier_eV": {"r²SCAN": 2.62, "PBEsol": 2.73, "RPBE": 2.42}}, "lowest_route_along_[11-2]": {"hops_in_a_repeat": 8, "repeat_A": {"[1-10]": 2.1, "[11-2]": 3.65}, "highest_hop": 3, "migration_barrier_eV": {"r²SCAN": 2.62, "PBEsol": 2.73, "RPBE": 2.42}}}], "result": {"in the perfect crystal": {"migration_barrier_eV": {"r²SCAN": 2.9, "PBEsol": 2.84, "RPBE": 2.62}}, "along [1-10]": {"migration_barrier_eV": {"r²SCAN": 2.62, "PBEsol": 2.73, "RPBE": 2.42}}, "along [11-2]": {"migration_barrier_eV": {"r²SCAN": 2.62, "PBEsol": 2.73, "RPBE": 2.42}}, "segregation_energy_eV_negative_if_bound": {"r²SCAN": -1.03, "PBEsol": -1.23, "RPBE": -0.98}, "easiest_top_over_the_lowest_state_in_the_perfect_crystal_eV": {"r²SCAN": 1.59, "PBEsol": 1.5, "RPBE": 1.44}, "easiest_direction_less_the_perfect_crystal_eV": {"r²SCAN": -0.28, "PBEsol": -0.11, "RPBE": -0.2}, "agreement": "The methods agree on the sign. In r²SCAN, PBEsol and RPBE the migration barrier is lower along the boundary. They span 0.17 eV, or 61% of the largest.", "with_the_segregation_energy_counted": {"about": "That difference plus the segregation energy is the change in the activation energy of the flux that this defect carries, while it's dilute and in equilibrium with the perfect crystal. A strongly bound one soon fills its sites, and then gains less. Another defect may carry more.", "easiest_direction_less_the_perfect_crystal_eV": {"r²SCAN": -1.31, "PBEsol": -1.34, "RPBE": -1.18}, "agreement": "The methods agree on the sign. In r²SCAN, PBEsol and RPBE that flux has a lower activation energy along the boundary. They span 0.16 eV, or 12% of the largest."}, "log10_rates": {"about": "The common logarithm of (kT/h) exp(−E/kT), per second, with that migration barrier as E. The prefactor is assumed, and entropies and correlation are left out, so it may be off by a few powers of ten. It's for a defect that is already there.", "at_100_C": {"easiest direction": {"r²SCAN": -22.5, "PBEsol": -24.0, "RPBE": -19.8, "spread": 4.2}, "perfect crystal": {"r²SCAN": -26.3, "PBEsol": -25.5, "RPBE": -22.5, "spread": 3.8}}, "at_400_C": {"easiest direction": {"r²SCAN": -6.5, "PBEsol": -7.3, "RPBE": -5.0, "spread": 2.3}, "perfect crystal": {"r²SCAN": -8.6, "PBEsol": -8.1, "RPBE": -6.5, "spread": 2.1}}}}, "structures": {"of": "Ti in place of Al, with one Al vacancy, at the boundary, relaxed in r²SCAN", "cell_A": [[8.4246, 0.0, 0.0], [4.2123, 7.2959, 0.0], [0.0, 0.0, 24.8671]], "boundary_at_z_A": 12.43, "symbols": "Rh Rh Rh Rh Rh Rh Rh Rh Rh Rh Rh Rh Al Al Al Al Al Al Al Al Rh Rh Rh Rh Rh Rh Rh Rh Rh Rh Rh Rh Rh Rh Rh Rh Rh Rh Rh Rh Rh Rh Rh Rh Rh Rh Rh Rh Rh Rh Rh Rh Rh Rh Rh Rh Rh Rh Rh Rh Rh Rh Rh Rh Al Al Al Al Al Al Al Al Al Al Al Al Al Al Al Al Al Al Al Al Al Al Al Al Al Al Al Al Al Al Al Al Al Al Al Al Al Al Al Al Al Al Al Al Al Al Ti", "lowest_form_A": [[2.11, 1.22, 0.0], [4.21, 2.43, 1.93], [4.21, 2.43, 22.93], [4.21, 4.86, 0.0], [6.32, 6.08, 1.93], [6.32, 6.08, 22.93], [6.32, 1.22, 0.0], [8.43, 2.43, 1.93], [8.43, 2.43, 22.93], [8.43, 4.86, 0.0], [10.53, 6.08, 1.93], [10.53, 6.08, 22.93], [0.0, 0.0, 1.22], [0.0, 0.0, 23.64], [2.11, 3.65, 1.22], [2.11, 3.65, 23.64], [4.21, 0.0, 1.22], [4.21, 0.0, 23.64], [6.32, 3.65, 1.22], [6.32, 3.65, 23.64], [0.0, 0.0, 3.7], [2.1, 1.21, 5.39], [4.21, 2.43, 7.11], [0.0, -0.0, 8.83], [2.06, 1.19, 10.62], [4.21, 2.43, 12.44], [2.07, 1.19, 14.26], [0.0, -0.0, 16.01], [4.21, 2.43, 17.76], [2.1, 1.21, 19.48], [0.0, 0.0, 21.17], [2.11, 3.65, 3.69], [4.21, 4.86, 5.39], [6.32, 6.08, 7.11], [2.1, 3.65, 8.79], [4.21, 4.91, 10.62], [6.44, 6.01, 12.45], [4.21, 4.9, 14.26], [2.11, 3.64, 16.09], [6.32, 6.08, 17.76], [4.21, 4.87, 19.48], [2.11, 3.65, 21.18], [4.21, -0.0, 3.69], [6.32, 1.21, 5.39], [8.42, 2.43, 7.1], [4.21, -0.01, 8.79], [6.36, 1.19, 10.62], [8.43, 2.57, 12.45], [6.35, 1.19, 14.26], [4.21, 0.0, 16.09], [8.42, 2.43, 17.76], [6.32, 1.21, 19.48], [4.21, 0.0, 21.18], [6.32, 3.65, 3.69], [8.43, 4.86, 5.37], [10.53, 6.08, 7.1], [6.33, 3.65, 8.79], [8.43, 4.86, 10.48], [10.41, 6.0, 12.45], [8.42, 4.86, 14.4], [6.31, 3.64, 16.09], [10.53, 6.08, 17.76], [8.42, 4.86, 19.49], [6.32, 3.65, 21.18], [2.1, 1.22, 2.73], [4.21, 2.43, 4.5], [0.0, -0.0, 6.29], [2.1, 1.21, 8.02], [0.0, -0.0, 12.76], [4.21, 2.43, 15.11], [2.1, 1.21, 16.85], [0.0, -0.0, 18.58], [4.21, 2.43, 20.37], [2.1, 1.22, 22.14], [4.21, 4.86, 2.73], [6.32, 6.08, 4.5], [2.11, 3.64, 6.24], [4.21, 4.87, 8.02], [6.28, 6.1, 9.78], [2.08, 3.66, 11.23], [2.1, 3.64, 13.66], [6.29, 6.09, 15.1], [4.21, 4.87, 16.85], [2.11, 3.64, 18.63], [6.32, 6.08, 20.37], [4.21, 4.86, 22.14], [6.32, 1.22, 2.73], [8.43, 2.43, 4.5], [4.21, 0.0, 6.24], [6.33, 1.21, 8.02], [8.43, 2.38, 9.78], [4.21, -0.04, 11.24], [4.21, -0.01, 13.66], [8.42, 2.39, 15.1], [6.33, 1.21, 16.85], [4.21, 0.0, 18.63], [8.42, 2.43, 20.37], [6.32, 1.22, 22.14], [8.43, 4.86, 2.72], [10.53, 6.08, 4.5], [6.31, 3.64, 6.24], [8.43, 4.86, 7.96], [10.57, 6.1, 9.78], [6.35, 3.66, 11.23], [6.32, 3.64, 13.66], [10.56, 6.09, 15.1], [8.42, 4.86, 16.9], [6.31, 3.64, 18.63], [10.53, 6.08, 20.37], [8.43, 4.86, 22.15], [4.21, 2.43, 9.83]], "top_of_the_easiest_route_A": [[2.11, 1.22, 0.0], [4.21, 2.43, 1.93], [4.21, 2.43, 22.93], [4.21, 4.86, 0.0], [6.32, 6.08, 1.93], [6.32, 6.08, 22.93], [6.32, 1.22, 0.0], [8.43, 2.43, 1.93], [8.43, 2.43, 22.93], [8.43, 4.86, 0.0], [10.53, 6.08, 1.93], [10.53, 6.08, 22.93], [0.0, 0.0, 1.22], [0.0, 0.0, 23.64], [2.11, 3.65, 1.22], [2.11, 3.65, 23.64], [4.21, 0.0, 1.22], [4.21, 0.0, 23.64], [6.32, 3.65, 1.22], [6.32, 3.65, 23.64], [-0.01, 0.01, 3.68], [2.08, 1.24, 5.36], [4.17, 2.46, 7.07], [-0.07, 0.04, 8.71], [2.17, 1.42, 10.53], [4.28, 2.39, 12.48], [2.14, 1.16, 14.34], [0.04, -0.03, 16.05], [4.25, 2.4, 17.79], [2.13, 1.2, 19.5], [0.01, -0.01, 21.18], [2.09, 3.66, 3.67], [4.18, 4.87, 5.36], [6.28, 6.1, 7.06], [2.03, 3.69, 8.73], [4.07, 4.69, 10.54], [6.48, 5.98, 12.65], [4.27, 4.85, 14.34], [2.17, 3.61, 16.11], [6.35, 6.06, 17.8], [4.24, 4.85, 19.5], [2.12, 3.64, 21.19], [4.2, 0.01, 3.68], [6.29, 1.23, 5.37], [8.39, 2.46, 7.07], [4.18, 0.02, 8.76], [6.36, 1.19, 10.58], [8.45, 2.48, 12.46], [6.38, 1.18, 14.36], [4.26, -0.03, 16.11], [8.46, 2.41, 17.78], [6.35, 1.2, 19.5], [4.23, -0.01, 21.19], [6.3, 3.66, 3.68], [8.4, 4.88, 5.35], [10.49, 6.09, 7.07], [6.28, 3.66, 8.76], [8.3, 4.93, 10.49], [10.5, 6.04, 12.46], [8.51, 4.81, 14.41], [6.36, 3.62, 16.11], [10.57, 6.05, 17.78], [8.45, 4.85, 19.5], [6.33, 3.64, 21.19], [2.1, 1.22, 2.72], [4.2, 2.44, 4.49], [-0.02, 0.01, 6.21], [2.08, 1.21, 7.98], [4.29, 2.38, 9.69], [-0.01, 0.0, 13.39], [4.26, 2.4, 15.13], [2.14, 1.18, 16.89], [0.03, -0.02, 18.62], [4.23, 2.42, 20.38], [2.11, 1.21, 22.15], [4.21, 4.87, 2.72], [6.3, 6.09, 4.51], [2.07, 3.67, 6.22], [4.2, 4.89, 7.99], [1.88, 3.78, 11.22], [2.19, 3.59, 13.64], [6.36, 6.05, 15.2], [4.25, 4.84, 16.89], [2.14, 3.62, 18.64], [6.34, 6.07, 20.39], [4.22, 4.86, 22.15], [6.31, 1.22, 2.72], [8.4, 2.44, 4.49], [4.18, 0.01, 6.23], [6.26, 1.24, 7.99], [8.38, 2.43, 9.75], [4.16, 0.01, 11.21], [4.3, -0.03, 13.66], [8.48, 2.38, 15.13], [6.36, 1.18, 16.9], [4.24, -0.02, 18.65], [8.44, 2.42, 20.38], [6.33, 1.21, 22.16], [8.42, 4.87, 2.72], [10.51, 6.09, 4.49], [6.29, 3.67, 6.23], [8.36, 4.9, 7.97], [10.51, 6.12, 9.75], [6.28, 3.68, 11.21], [6.38, 3.58, 13.66], [10.6, 6.04, 15.13], [8.47, 4.83, 16.92], [6.35, 3.62, 18.65], [10.55, 6.07, 20.38], [8.43, 4.86, 22.16], [1.0, -0.58, 10.8]]}, "run_times": ["search for forms and paths on the learned potential PET-MAD (111 atoms): 771 s on 16 vCPUs (AMD EPYC).", "force constants on the learned potential PET-MAD, from which DFT's optimiser starts, 4 runs (111 atoms): 31 to 73 s each on 8 vCPUs (AMD EPYC, Intel Xeon).", "r²SCAN relaxations of forms, paths and saddles in the DFT code, 4 runs (111 atoms): 25 to 68 s each on one H100.", "search for forms and paths on the learned potential PET-MAD, 7 runs (111 to 127 atoms): 2 to 149 s each on 8 vCPUs (AMD EPYC, Intel Xeon).", "r²SCAN single point, with a search for lower electronic states, in the DFT code, 8 runs (111 to 112 atoms): 718 to 902 s each on 8 vCPUs (AMD EPYC 9755, Intel Xeon).", "PBEsol stresses of the perfect crystal, for its lattice, in the DFT code (2 atoms): 10 s on 16 vCPUs (AMD EPYC).", "PBEsol single point, with a search for lower electronic states, in the DFT code, 3 runs (111 to 112 atoms): 320 to 343 s each on 8 vCPUs (AMD EPYC 9755, Intel Xeon).", "RPBE stresses of the perfect crystal, for its lattice, in the DFT code (2 atoms): 8 s on 16 vCPUs (AMD EPYC).", "RPBE single point, with a search for lower electronic states, in the DFT code, 3 runs (111 to 112 atoms): 334 to 367 s each on 8 vCPUs (AMD EPYC, AMD EPYC 9755).", "r²SCAN relaxations of forms, paths and saddles in the DFT code, 5 runs (127 atoms): 216 to 592 s each on 8 vCPUs (AMD EPYC 9755).", "r²SCAN single point, with a search for lower electronic states, in the DFT code, 5 runs (127 atoms): 32 to 41 s each on one H100.", "PBEsol single point, with a search for lower electronic states, in the DFT code, 3 runs (127 atoms): 18 to 23 s each on one H100.", "RPBE single point, with a search for lower electronic states, in the DFT code, 3 runs (127 atoms): 20 to 36 s each on one H100.", "r²SCAN single point, with a search for lower electronic states, in the DFT code (128 atoms): 207 s on 16 vCPUs (AMD EPYC).", "PBEsol single point, with a search for lower electronic states, in the DFT code (128 atoms): 87 s on 16 vCPUs (AMD EPYC).", "RPBE single point, with a search for lower electronic states, in the DFT code (128 atoms): 80 s on 16 vCPUs (AMD EPYC)."]}